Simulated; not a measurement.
{"what": "One Ne atom of 50 eV hits bare monoclinic HfO₂(-111), along the normal, as an ion from a plasma would", "aimed_at": "point 1 of an evenly scattered sequence", "series": "Other records change one of the energy, the projectile, the angle, the aim and the surface.", "method": "Born–Oppenheimer dynamics on r²SCAN forces from plane-wave PAW DFT in VASP, at a cutoff of 400 eV, with the PAW files O_GW_new, Hf_sv_GW and Ne_GW, the Γ point, Gaussian smearing of 0.08 eV and no dipole correction. Our script moved the atoms by velocity Verlet, with a varying time step. The slab was relaxed in r²SCAN, to forces of 0.03 eV/Å, and starts at rest, with no thermal or zero-point motion. The Ne arrives as a neutral atom with 50 eV far from the surface, and stands for an ion that has been neutralised on its way in. The atoms at the slab's back are on weak springs, with friction and a mass of at least 16 daltons, so that they take up the shock as a deep solid would. Atoms over 4.6 Å to the side of the first contact have a weaker friction, which takes up what would have spread sideways, unless the projectile has touched them or they're off their sites. Spin-polarised states are tried as atoms come loose. They're also tried every 70 steps while a bond is broken. If a trial's state is lower, and the atom or group that gains the moment is loose, that gets the difference back as motion, having been pulled back by too high a state. Otherwise the difference is lost. Whatever comes clear of the slab is taken out of the cell, and its energy is corrected for the rest of its way by calculating it and the slab apart. The run ends 60 fs after the last atom had 1 eV or was on its way out, or at a limit of time or steps. It goes on for up to 510 fs after the hardest collision while a halogen, or a projectile heavier than He, is driven in and most of the energy is potential, since it may then rebound. This one first stopped at 325 fs, and was continued in case a displaced atom had been slow only at its turning point. If a bond has changed, an atom other than H is over 2 Å from its place, or the slab has gained or lost an atom, it's then relaxed with its back held, which is a sudden quench.", "surface": "The slab was cut from the bulk crystal, with 3 trilayers, of which the lowest is held. Its back is bare and relaxed. For this impact it was thickened by 3.2 Å of its crystal. The cell is Hf₄₈O₉₆, over 131 Å², and 12.0 Å thick. Here only 27 atoms count as its back, and the rest are free.", "known_errors": "This is one trajectory, and no yield or mean. The first collision changes smoothly with the aim and the energy, but what leaves and what damage stays can change wholly with a shift of a few tenths of an Å, as a real surface's vibrations would bring. The surface is undamaged, where one under a plasma is soon disordered. The electrons stay in their ground state, so an ion's neutralisation energy and any heating of the electrons are left out. Along the part of its path that lies no more than 1 Å outside the slab, Lindhard and Scharff's formula puts the projectile's loss to them at 4.1 eV (8% of its energy), which is only a rough guide for so slow an atom, and ignores the slab's gap, which should lessen it. The usual cells' sizes and frictions were tested with the learned potential NEP89 and a ZBL repulsion, on 780 impacts of Ar at 25 to 75 eV on 13 surfaces, against cells of about 800 to 1,500 atoms, which for the amorphous ones were wider but no deeper. The projectile's fate was the same in 97%, and the energy that it kept differed by a mean 0.4% of the impact's. Where either cell lost an atom off its top, both lost as many in about 70%. The counts of broken bonds differed by 28% of their mean. This sort of impact hasn't been checked against measurements.", "depths": "Depths count down from the host's top, which is the highest atom of its own elements in the slab at rest, outside any loose molecule, and are negative above that. Bonds are judged by distance.", "first_atoms_near_the_line_of_flight_in_r²SCAN": [{"atom": "O", "depth_Å": 1.17, "off_the_line_by_Å": 0.8, "bonded_to": "3 Hf", "its_shortest_bond_Å": 2.07, "Bader_charge_e": -1.32}, {"atom": "Hf", "depth_Å": 1.18, "off_the_line_by_Å": 1.59, "bonded_to": "6 O", "its_shortest_bond_Å": 2.0, "Bader_charge_e": 2.62}, {"atom": "O", "depth_Å": 3.14, "off_the_line_by_Å": 1.78, "bonded_to": "3 Hf", "its_shortest_bond_Å": 2.0, "Bader_charge_e": -1.28}, {"atom": "O", "depth_Å": 5.07, "off_the_line_by_Å": 0.73, "bonded_to": "4 Hf", "its_shortest_bond_Å": 2.14, "Bader_charge_e": -1.36}], "outcome_in_r²SCAN": "The Ne hasn't left by the end, when it's 2.7 Å beneath the host's top, with 0.3 eV of kinetic energy. Once relaxed it lies 2.4 Å beneath the host's top, 2.35 Å from the nearest O. Nothing leaves within 526 fs. Once relaxed, atoms of the slab that have moved by over 1 Å: 3 O (the deepest began 1.2 Å beneath the host's top), of which 1 took a like atom's place. The furthest move is 2.76 Å. Bonds between its remaining atoms that are broken: 4 Hf–O. New ones: 3 Hf–O (2.20 to 2.21 Å).", "the_trajectory_in_r²SCAN": {"fs": 526, "steps": 233, "the_projectile's_greatest_depth_Å": 3.45, "its_closest_approaches_Å": {"Hf": 1.58, "O": 1.27}, "greatest_kinetic_energy_of_one_of_the_slab's_atoms_eV": {"O": {"in_the_trajectory": 18.07, "from_a_head-on_collision_of_two_free_atoms": 49.33}, "Hf": {"in_the_trajectory": 1.54, "from_a_head-on_collision_of_two_free_atoms": 18.25}}, "where_the_energy_is_at_the_end_eV": {"the_motion_of_all_that_left": 0.0, "the_motion_of_all_that_stayed": 10.57, "potential_energy": 16.3, "taken_up_by_friction": 23.93, "lost_by_the_total's_error": -0.8}, "some_steps": {"columns": ["fs", "the projectile's depth, Å", "its kinetic energy, eV", "its nearest atom, Å", "the slab's kinetic energy, eV", "the potential energy, eV"], "rows": [[0.6, -2.42, 50.02, "O 3.34", 0.0, -0.02], [3.6, -1.77, 50.01, "O 2.90", 0.0, -0.02], [6.5, -1.12, 49.8, "O 2.42", 0.0, 0.18], [9.5, -0.47, 47.86, "O 1.83", 0.02, 2.06], [12.7, 0.17, 36.14, "O 1.35", 1.37, 12.45], [14.1, 0.42, 27.4, "O 1.27", 4.95, 17.7], [16.7, 0.77, 18.74, "O 1.44", 15.6, 15.54], [22.2, 1.34, 20.05, "Hf 1.77", 16.54, 13.38], [93.9, 2.93, 0.46, "O 2.26", 21.87, 26.33], [212.1, 2.67, 1.09, "O 2.00", 17.5, 24.29], [327.9, 3.06, 0.68, "O 2.16", 13.45, 22.16], [513.9, 2.67, 0.24, "O 2.22", 12.18, 14.96]]}}, "the_hardest_collision": {"about": "The step with the greatest force on the projectile, before anything had left. Its potential energy counts from the slab at rest and the projectile far away, and is a single point in each method on r²SCAN's structures.", "fs": 14.1, "depth_Å": 0.42, "nearest_atom": "O", "distance_Å": 1.27, "r²SCAN_force_eV_per_Å": 50.7, "the_projectile's_kinetic_energy_eV": 27.4, "potential_energy_eV": {"r²SCAN": 17.7, "r²SCAN+rVV10": 17.56, "PBEsol": 16.92, "RPBE": 18.23}, "the_methods'_spread": "1.31 eV, which is 3% of the impact's energy"}, "afterwards": {"about": "The slab was relaxed in r²SCAN to forces of 0.06 eV/Å, which can leave a few tenths of an eV of strain. The lasting energy is that of this slab over the untouched slab's and the free projectile's. The other methods' are single points on r²SCAN's structures.", "lasting_energy_eV (negative is downhill)": {"r²SCAN": 3.77, "r²SCAN+rVV10": 3.67, "PBEsol": 3.69, "RPBE": 4.03}, "methods_on_its_sign": "they agree", "starting_places_with_no_like_atom_within_1_Å": "2 O", "the_projectile's_place": "0.35 0.06 -2.41", "the_furthest_moves_of_over_1_Å": ["O from 0.72 -0.34 -1.17 to -1.67 0.98 -0.76", "O from -1.90 1.15 -0.56 to -3.03 3.04 0.01", "O from -0.06 -2.66 -0.96 to 0.33 -1.76 -0.58"]}, "starting_structure": {"about": "36 atoms at and beneath the first contact, relaxed in r²SCAN. All places are in Cartesian Å, with x and y from the aim, and z from the host's top. The line of flight crosses x = y = 0 at z = 2.00.", "cell": [[11.87, 0.0, 0.0], [-4.945, 11.033, 0.0], [0.0, 0.0, 26.0]], "r²SCAN_gap_on_these_k-points_eV": 4.42, "atoms": ["O 0.83 2.14 0.00", "O -2.49 -2.45 -0.44", "O 3.78 1.22 -0.44", "O -1.90 1.15 -0.56", "O 3.71 -2.53 -0.56", "Hf -0.69 3.01 -0.90", "Hf -1.35 -4.34 -0.90", "Hf 4.92 -0.66 -0.90", "O -0.06 -2.66 -0.96", "O 0.60 4.69 -0.96", "O 0.72 -0.34 -1.17", "Hf -1.30 -0.92 -1.18", "Hf 1.92 1.33 -1.43", "Hf -4.34 -2.35 -1.43", "Hf 1.85 -2.13 -1.48", "Hf -3.76 1.55 -1.48", "O -3.33 -0.46 -1.97", "O 2.93 3.22 -1.97", "O 2.27 -4.14 -1.97", "O 3.08 -0.56 -2.18", "O -2.53 3.12 -2.18", "O 0.24 2.26 -2.50", "O -1.24 -1.28 -3.14", "O 1.46 -2.20 -3.54", "O -4.14 1.48 -3.54", "O 2.26 1.37 -3.76", "Hf -2.99 -0.39 -4.08", "O -1.72 1.22 -4.22", "Hf 2.77 -0.61 -4.30", "Hf -2.83 3.07 -4.30", "Hf 0.22 1.81 -4.49", "O -0.90 3.64 -4.62", "O -1.56 -3.72 -4.62", "Hf -0.30 -2.14 -4.77", "O 0.70 -0.19 -5.07", "O -1.97 -1.20 -5.65"]}, "run_times": ["r²SCAN relaxation in VASP (144 atoms): 2,528 s on 32 vCPUs (Intel Xeon).", "single points of a free atom or molecule in VASP, in several spin states (r²SCAN) (1 atoms): 35 s on 16 vCPUs (AMD EPYC).", "a leg of a r²SCAN trajectory in VASP, 6 runs (145 atoms): 782 to 7,366 s each on 32 vCPUs (AMD EPYC, Intel Xeon).", "r²SCAN relaxation in VASP, after an impact, 2 runs (145 atoms): 3,624 to 6,568 s each on 32 vCPUs (AMD EPYC).", "single points in VASP (r²SCAN, r²SCAN+rVV10, PBEsol, RPBE), 3 runs (144 to 145 atoms): 448 to 798 s each on 32 vCPUs (Intel Xeon).", "single points of a free atom or molecule in VASP, in several spin states (r²SCAN, r²SCAN+rVV10, PBEsol, RPBE) (1 atoms): 72 s on 16 vCPUs (AMD EPYC).", "r²SCAN single point in VASP, with Bader's charges by critic2 (144 atoms): 340 s on 32 vCPUs (Intel Xeon)."]}